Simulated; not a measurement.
{"title": "Diffusion of Cl through CuAl₂, as an interstitial", "series": ["Cl in intermetallic compounds, between the sites", "Light impurities in CuAl₂, between the sites"], "method": "Plane-wave PAW DFT in VASP 6.6.1, in a neutral periodic cell of the ideal crystal, of fixed size, with no spin–orbit coupling. The supercells have no spin, though PBEsol tested the guest's main structures for a moment. The learned potentials PET-MAD-S 1.6 and PET-OMat-S 1.0 proposed structures and shaped the optimiser's steps, and give none of the values. r²SCAN relaxed them with quicker settings: a coarse 2×2×2 k-mesh, a smearing of 0.2 eV, a cutoff of 400 eV, and softer PAW datasets, some with fewer semicore shells. Those also gave the guest's force constants, by central differences with the host held still. Its final energies are single points at 500 eV, with the recommended or harder datasets, on a 5×5×5 mesh in the coarse mesh's density (Harris's energy), extrapolated from a smearing of 0.1 eV to none. For those each structure was given any symmetry that it had within 0.1 Å, and stretched to those datasets' lattice, which was relaxed at 800 eV. r²SCAN+rVV10, PBEsol and RPBE gave single points at those structures on the coarse mesh, stretched to each one's own lattice (for r²SCAN+rVV10 only to first order, by the pressure), and take r²SCAN's correction for the mesh and its force constants. Each relaxed its own gases and elements.", "search": "Between them the potentials found 16 forms and tried 47 paths. r²SCAN's runs on those that could matter numbered 21 for single points, 1 for relaxations and 2 for searches for saddles. Each new saddle that converged was followed down to its ends. Twenty random cases were searched again, harder and from another seed but with the same potentials. They gave no path that was over 0.02 eV (1%) lower. The guest may push out a host atom that stays near, but the crystal has no other defect. In a real film, grain boundaries are often much faster than the lattice.", "definitions": "A migration barrier is the highest saddle of the lowest path found on which the guest can travel without end in those directions, over its lowest form. Directions are on the conventional cell's three axes. The diffusivity is a lone interstitial's, from harmonic transition-state theory for each hop found, summed over the crystal's network of them. It counts only the guest's own vibrations, and leaves out the host's, tunnelling, recrossing, expansion, melting and changes of phase. The theory fails where a barrier is under a few kT, and an error of 0.1 eV is 0.75 decades at 400 °C. The activation energy and D₀ are those of the tangent to ln D against 1/kT. The permeability is the interstitials' steady flux times a film's thickness, with 1 bar of each named gas on one side and no guest on the other. It assumes a dilute solution, surfaces in equilibrium with the gases, and that no compound of the guest forms, so under a reactive gas it's only a coefficient, to be scaled down to the guest's real activity. A relaxation volume is the defect's swelling of the crystal at a fixed shape: the rise in the cell's pressure times its volume, over the bulk modulus for an even scaling of the perfect crystal. A free crystal's can differ much where the crystal is anisotropic or its atoms shift under pressure, and a small one even in sign. The strain energy is roughly what the even swelling would release, and hasn't been taken off.", "known_errors": "We found no sound measurement for this sort of guest and host, so these values are unchecked. In tests, a still finer mesh moved barriers by up to 0.04 eV (3%) in eight cases, harder datasets at 600 eV by up to 0.01 eV (1%) in six, and a self-consistent density by as much in five. The fine mesh's own correction can be 0.2 eV (about 10%), so the path that the coarse one chose may not be quite the lowest. The cell's size wasn't tested. Relaxation volumes come from the coarse mesh, and were up to 12% off for five interstitials, and probably about 20% for copper's vacancy, though one doubtful test gave 50%. A hop that seemed to lie well under the highest had only one single point, which can miss its top.", "host": {"name": "CuAl₂", "structure": "the θ phase", "space_group": "I4/mcm (140)", "r²SCAN lattice constants, Å": [5.994, 5.994, 4.793], "r²SCAN bulk modulus, under a uniform stretch with no relaxation, GPa": 113, "supercell": "96 sites, about 12 Å or more from their images", "formation energy, eV per atom": {"r²SCAN": -0.16, "r²SCAN+rVV10": -0.15, "PBEsol": -0.17, "RPBE": -0.15}, "r²SCAN mean Bader charges, e": {"Cu": -2.06, "Al": 1.03}}, "traps": "In r²SCAN, the Al vacancy binds this guest by 1.54 eV. In r²SCAN, the Cu vacancy binds this guest by 0.73 eV. That vacancy isn't a plain one: with the guest a host atom takes another element's site. With vacancies in equilibrium, r²SCAN has at most about 10^-2 of the guests as interstitials at 400 °C. So a measured diffusivity would be that much lower, unless the guest moves faster with vacancies, which wasn't calculated. Such traps lower the effective diffusivity, but not the steady permeation by interstitials.", "values": {"migration barrier along [0 0 1], eV": {"static": {"r²SCAN": 1.15, "r²SCAN+rVV10": 1.13, "PBEsol": 0.83, "RPBE": 0.82}, "with zero-point energies": {"r²SCAN": 1.13, "r²SCAN+rVV10": 1.12, "PBEsol": 0.81, "RPBE": 0.8}}, "migration barrier in all three dimensions, eV": {"static": {"r²SCAN": 2.05, "r²SCAN+rVV10": 2.03, "PBEsol": 1.62, "RPBE": 1.6}, "with zero-point energies": {"r²SCAN": 2.03, "r²SCAN+rVV10": 2.02, "PBEsol": 1.61, "RPBE": 1.58}}, "agreement": "r²SCAN, r²SCAN+rVV10, PBEsol and RPBE put the lowest static barrier from 0.82 to 1.15 eV, a spread of 29% of r²SCAN's value.", "diffusivity in the fastest direction": {"direction, in r²SCAN at 400 °C": "along [0 0 1]", "log₁₀ D, with D in m²/s": {"100 °C": {"r²SCAN": -21.8, "r²SCAN+rVV10": -21.6, "PBEsol": -17.5, "RPBE": -17.3}, "400 °C": {"r²SCAN": -14.9, "r²SCAN+rVV10": -14.8, "PBEsol": -12.5, "RPBE": -12.4}, "800 °C": {"r²SCAN": -11.7, "r²SCAN+rVV10": -11.6, "PBEsol": -10.2, "RPBE": -10.1}}, "activation energy at 400 °C, eV": {"r²SCAN": 1.15, "r²SCAN+rVV10": 1.13, "PBEsol": 0.83, "RPBE": 0.82}, "log₁₀ D₀ at 400 °C, with D₀ in m²/s": {"r²SCAN": -6.3, "r²SCAN+rVV10": -6.3, "PBEsol": -6.3, "RPBE": -6.3}}, "diffusivity in the slowest direction": {"direction, in r²SCAN at 400 °C": "within the (0 0 1) plane", "log₁₀ D, with D in m²/s": {"100 °C": {"r²SCAN": -33.6, "r²SCAN+rVV10": -33.4, "PBEsol": -27.9, "RPBE": -27.5}, "400 °C": {"r²SCAN": -21.3, "r²SCAN+rVV10": -21.2, "PBEsol": -18.1, "RPBE": -17.9}, "800 °C": {"r²SCAN": -15.6, "r²SCAN+rVV10": -15.5, "PBEsol": -13.6, "RPBE": -13.5}}, "activation energy at 400 °C, eV": {"r²SCAN": 2.05, "r²SCAN+rVV10": 2.03, "PBEsol": 1.62, "RPBE": 1.6}, "log₁₀ D₀ at 400 °C, with D₀ in m²/s": {"r²SCAN": -6.0, "r²SCAN+rVV10": -6.0, "PBEsol": -6.0, "RPBE": -6.0}}, "log₁₀ of the permeability in the fastest direction, in atoms m⁻¹ s⁻¹": {"under Cl₂": {"100 °C": {"r²SCAN": -14.5, "r²SCAN+rVV10": -12.8, "PBEsol": -9.7, "RPBE": -11.9}, "400 °C": {"r²SCAN": -0.2, "r²SCAN+rVV10": 0.8, "PBEsol": 2.5, "RPBE": 1.3}, "800 °C": {"r²SCAN": 6.5, "r²SCAN+rVV10": 7.1, "PBEsol": 8.2, "RPBE": 7.4}}, "under HCl and H₂": {"100 °C": {"r²SCAN": -27.8, "r²SCAN+rVV10": -26.0, "PBEsol": -22.5, "RPBE": -24.3}, "400 °C": {"r²SCAN": -7.7, "r²SCAN+rVV10": -6.7, "PBEsol": -4.8, "RPBE": -5.8}, "800 °C": {"r²SCAN": 1.7, "r²SCAN+rVV10": 2.3, "PBEsol": 3.5, "RPBE": 2.8}}}}, "the lowest form, in r²SCAN": {"form": "The guest lies 1.81 Å from the nearest site, which is one of Al.", "guest's nearest atoms' distances, Å": {"Al": [2.35, 2.35, 2.35, 2.35]}, "guest's Bader charge, e": -1.19, "guest's Bader volume, Å³": 20.3, "quanta of the guest's vibrations, meV": [24, 31, 31], "relaxation volume, Å³": 28.3, "strain energy of the fixed cell, eV": 0.2, "atoms around the guest (x y z from it, Å)": "Al 1.40 -1.40 1.26; Al -1.40 1.40 1.26; Al -1.40 -1.40 -1.26; Al 1.40 1.40 -1.26; Cu 3.12 0.00 0.00; Cu -3.12 0.00 0.00; Cu 0.00 3.12 0.00; Cu 0.00 -3.12 0.00; Al 2.14 2.14 1.28; Al -2.14 -2.14 1.28; Al 2.14 -2.14 -1.28; Al -2.14 2.14 -1.28"}, "the highest saddle for travel along [0 0 1], in r²SCAN": {"on a hop in which": "the guest moves 2.4 Å", "form": "The guest lies 1.35 Å from the nearest site, which is one of Al. Sites with no atom of their own within 0.7 Å: Al (1.3 Å from the guest), Al (1.3 Å from the guest). An atom of Al (2.2 Å from the guest) lies off the sites, or shares one. An atom of Al (2.2 Å from the guest) lies off the sites, or shares one.", "guest's nearest atoms' distances, Å": {"Al": [2.2, 2.2]}, "guest's Bader charge, e": -1.16, "guest's Bader volume, Å³": 19.2, "quanta of the guest's vibrations across the path, meV": [15, 42], "relaxation volume, Å³": 27.9, "strain energy of the fixed cell, eV": 0.2, "atoms around the guest (x y z from it, Å)": "Al -1.56 -1.56 0.00; Al 1.56 1.56 0.00; Al 1.00 -1.00 2.49; Al -1.00 1.00 2.49; Al -1.00 1.00 -2.49; Al 1.00 -1.00 -2.49; Al 2.09 -2.09 0.00; Al -2.09 2.09 0.00; Cu 3.05 0.00 -1.22; Cu -3.05 0.00 -1.22; Cu 0.00 3.05 -1.22; Cu 0.00 -3.05 -1.22; Cu 3.05 0.00 1.22; Cu -3.05 0.00 1.22; Cu 0.00 3.05 1.22; Cu 0.00 -3.05 1.22"}, "the highest saddle for travel in all three dimensions, in r²SCAN": {"on a hop in which": "the guest moves 4.24 Å", "form": "The guest lies 1.43 Å from the nearest site, which is one of Al. Sites with no atom of their own within 0.7 Å: Al (1.4 Å from the guest), Al (1.4 Å from the guest). An atom of Al (2.2 Å from the guest) lies off the sites, or shares one. An atom of Al (2.2 Å from the guest) lies off the sites, or shares one.", "guest's nearest atoms' distances, Å": {"Al": [2.22, 2.22], "Cu": [2.34, 2.34]}, "guest's Bader charge, e": -1.1, "guest's Bader volume, Å³": 17.8, "quanta of the guest's vibrations across the path, meV": [24, 39], "relaxation volume, Å³": 29.8, "strain energy of the fixed cell, eV": 0.23, "atoms around the guest (x y z from it, Å)": "Al 0.82 0.82 1.90; Al -0.82 -0.82 -1.90; Cu 1.66 -1.66 0.00; Cu -1.66 1.66 0.00; Al -0.56 -2.53 1.29; Al -2.53 -0.56 1.29; Al 0.56 2.53 -1.29; Al 2.53 0.56 -1.29; Cu -1.52 1.50 2.45; Cu 1.50 -1.52 2.45; Cu 1.52 -1.50 -2.45; Cu -1.50 1.52 -2.45"}, "path": {"about": "These hops can be repeated without end, with any steps between forms that differ by under 0.35 Å, which are taken to have no barrier and aren't listed. Energies here are r²SCAN's with the quicker settings, which can be 0.1 eV or more off, over form A, which is the lowest. A form with no energy wasn't fully relaxed in DFT, and its shape may be a learned potential's.", "forms": {"A": {"energy, eV": 0.0, "form": "The guest lies 1.81 Å from the nearest site, which is one of Al.", "guest's nearest atoms' distances, Å": {"Al": [2.35, 2.35, 2.35, 2.35]}}}, "hops": [{"from": "A", "to": "A", "in which": "the guest moves 2.4 Å", "top, eV": 1.09}]}, "run_times": ["a perfect crystal, relaxed in r²SCAN in VASP, 4 runs (1 to 6 atoms): 50 to 1,471 s each on 32 vCPUs (AMD EPYC, Intel Xeon).", "a perfect crystal, relaxed in PBEsol in VASP, 3 runs (1 to 6 atoms): 27 to 657 s each on 32 vCPUs (AMD EPYC).", "a perfect crystal, relaxed in RPBE in VASP, 3 runs (1 to 6 atoms): 27 to 984 s each on 32 vCPUs (AMD EPYC, Intel Xeon).", "a perfect crystal, relaxed in r²SCAN+rVV10 in VASP, 3 runs (1 to 6 atoms): 52 to 1,586 s each on 32 vCPUs (AMD EPYC, Intel Xeon).", "a reference gas, relaxed in r²SCAN in VASP, with its vibrations, 3 runs (2 atoms): 197 to 272 s each on 16 vCPUs (AMD EPYC).", "a reference gas, relaxed in PBEsol in VASP, with its vibrations, 3 runs (2 atoms): 118 to 195 s each on 16 vCPUs (AMD EPYC).", "a reference gas, relaxed in RPBE in VASP, with its vibrations, 3 runs (2 atoms): 90 to 118 s each on 16 vCPUs (AMD EPYC).", "a reference gas, relaxed in r²SCAN+rVV10 in VASP, with its vibrations, 3 runs (2 atoms): 550 to 918 s each on 16 vCPUs (AMD EPYC).", "single points in r²SCAN and r²SCAN+rVV10 in VASP, with Bader charges by critic2, and r²SCAN's levels on the fine mesh, 4 runs (96 to 97 atoms): 1,627 to 2,696 s each on 32 vCPUs (AMD EPYC).", "a PBEsol single point in VASP, on the coarse mesh, 4 runs (96 to 97 atoms): 329 to 622 s each on 16 vCPUs (AMD EPYC, Intel Xeon).", "a RPBE single point in VASP, on the coarse mesh, 4 runs (96 to 97 atoms): 347 to 543 s each on 16 vCPUs (AMD EPYC, Intel Xeon).", "a search for forms and paths with the learned potential PET-MAD-S 1.6, which only proposes structures (97 atoms): 540 s on 8 vCPUs (AMD EPYC).", "a search for forms and paths with the learned potential PET-OMat-S 1.0, which only proposes structures (97 atoms): 547 s on 8 vCPUs (AMD EPYC).", "the choice of the next runs, with any further paths from the learned potential PET-MAD-S 1.6, 4 runs: 2 to 3 s each on 4 vCPUs (AMD EPYC, Intel Xeon).", "a r²SCAN single point in VASP, to screen a proposed structure, 21 runs (97 atoms): 353 to 771 s each on 16 vCPUs (AMD EPYC, Intel Xeon).", "a r²SCAN relaxation in VASP, with the guest's force constants (97 atoms): 1,219 s on 32 vCPUs (AMD EPYC).", "a r²SCAN search for a saddle in VASP, with the guest's force constants and a descent to its ends, 2 runs (97 atoms): 1,696 to 6,003 s each on 32 vCPUs (AMD EPYC, Intel Xeon).", "PBEsol single points in VASP, with and without spin, 2 runs (97 atoms): 861 to 972 s each on 16 vCPUs (Intel Xeon)."]}